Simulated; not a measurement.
{"material": "P6₃/mmc InSe(0001) on F-43m GaAs(111)B", "family": "junctions of semiconductors and insulators", "design": {"substrate": "GaAs", "film": "InSe", "fit": 1}, "method": "One abrupt interface between two stoichiometric slabs in vacuum, at 0 K, with the film strained to the substrate. Indices are on the axes of each space group's standard setting. Each crystal was relaxed beforehand in r²SCAN+rVV10 in VASP. The learned potential PET-MAD ranked its faces and endings, and with D3 chose the arrangement, and but for magnetic metals and some other magnets set the film's thinning and inner displacements and each slab's far face, which DFT holds as they are. r²SCAN+rVV10 in our DFT code (PAW, 480 eV, dipole correction) relaxed up to 6 Å on each side of the interface, and the same atoms of each slab alone, for up to three pairs of endings. The values are those of the pair with the highest work of separation less the cost of its two cuts, which is the potential's less what the bare slabs gain in DFT. Band edges are those of the unstrained bulk crystals in HSE06, plus any spin–orbit shift from r²SCAN in VASP, lined up by the atoms' potentials in each slab's middle, and followed to the interface along any field there.", "check_against_measurements": {"summary": "The valence offsets were compared with published measurements on 103 pairs, whatever face was measured, and the conduction offsets on 40, many of them derived from measured gaps. They were 0.91 and 0.93 eV off (root mean square). Half of the valence offsets were within 0.38 eV, but 19 missed by over 1 eV, and the worst by 3.9 eV. Sorted afterwards, those with a face that is said to be made neutral by a partly filled plane, or with a warning of a field, did no better than predicting no change, and those with a gap of over 6 eV were about 1.2 eV off. The work and the dipole are unchecked. About a fifth of the library was added after this comparison: most of its magnets, ordered alloys and semimetals, every crystal of over 24 atoms, and those with Pr, Nd or a noble gas.", "properties": {"valence offset": {"bar": "missed, with a mean error in a change of 0.92 eV, against a bar of 0.35 and 1.76 for predicting no change", "least_change_taken_as_resolved": "0.95 eV"}, "conduction offset": {"bar": "missed, with a mean error in a change of 0.70 eV, against a bar of 0.35 and 1.42 for predicting no change", "least_change_taken_as_resolved": "0.95 eV"}}}, "known_limit": "Our DFT code often warns that a k-mesh, which is shifted off Γ, lacks the crystal's symmetry. For 107 bulk crystals with that warning, the HSE06 gaps were within 0.1 eV of VASP's. Its effect on the slabs is untested.", "warnings": ["Nothing tests how far the two crystals would react in time, or whether this interface could be grown. Other faces, endings or oxygen contents can give very different values."], "caution": "Some of these results are doubtful; see the notes after them.", "substrate": {"formula": "GaAs", "space_group": "F-43m", "lattice_lengths_A": [5.65, 5.65, 5.65], "face": "(111)B", "cells_in_the_ending": 4, "outer_planes_before_relaxing": "Ga, As₄ at 2.4 Å", "on_the_relaxed_bare_face": "each element's outermost atom lies at a depth of 0.0 Å for Ga and 1.0 Å for As", "hse06_gap_eV": 1.31, "r2scan_rvv10_gap_without_spin_orbit_coupling_eV": 1.02, "spin_orbit_coupling_included": true, "bare_ionisation_energy_eV": 4.86, "bare_electron_affinity_eV": 3.55}, "film": {"formula": "InSe", "space_group": "P6_3/mmc", "lattice_lengths_A": [4.026, 4.026, 16.911], "face": "(0001)", "cells_in_the_ending": 1, "outer_planes_before_relaxing": "Se, In at 1.3 Å", "on_the_relaxed_bare_face": "each element's outermost atom lies at a depth of 0.0 Å for Se and 1.3 Å for In", "note": "The lattice lengths are the unstrained crystal's, and the bare levels the strained film's.", "hse06_gap_eV": 1.12, "r2scan_rvv10_gap_without_spin_orbit_coupling_eV": 0.81, "spin_orbit_coupling_included": true, "bare_ionisation_energy_eV": 5.68, "bare_electron_affinity_eV": 4.56}, "fit": "4 cells of InSe(0001) on 4 of GaAs(111)B, with [1-210] along [10-1], in 55.3 Å² and 104 atoms; the film is strained by −0.8% and −0.8% in the plane and +0.6% along its normal", "values": {"valence_offset_eV": -1.38, "conduction_offset_eV": -1.57, "work_of_separation_J_per_m2": 0.34, "shortest_distance_across_A": 2.53, "interface_dipole_eV": -0.56, "alignment": "a broken gap (type III), with the lower conduction edge in InSe and the higher valence edge in GaAs"}, "standard_errors": {"valence_offset_eV": 0.2, "conduction_offset_eV": 0.2, "interface_dipole_eV": 0.2}, "definitions": {"valence_offset_eV": "The film's valence edge less the substrate's.", "conduction_offset_eV": "The film's conduction edge less the substrate's.", "work_of_separation_J_per_m2": "The energy to part the interface into two relaxed slabs, with the film still strained.", "shortest_distance_across_A": "The shortest distance between an atom of the substrate and one of the film.", "interface_dipole_eV": "How far joining raises the film's levels against the substrate's, from where a common vacuum level puts them.", "standard_errors": "Rough allowances for tied endings, a field in a slab, charge in r²SCAN's bands or a semimetal's gap on the k-mesh. They aren't statistical, and leave out the method's own error."}, "search": ["the learned potential PET-MAD, with D3's dispersion, relaxed 32 placings of 2 pairs of endings, and has a work of separation of 0.41 J/m² for this one", "GaAs(111)B is made neutral by a partly filled outer plane, and ends, before relaxing and in 4 cells of its face, in Ga, As₄ at 2.4 Å", "InSe ends, before relaxing and in one cell of its face, in Se, In at 1.3 Å"], "other_endings": ["in the same DFT with GaAs ending in As₃, Ga₄ at 0.8 Å, which ranks 0.22 J/m² behind: valence offset +0.09 eV, conduction offset −0.09 eV, dipole −0.08 eV and work of separation 0.25 J/m², with a bare ionisation energy of 5.85 eV for GaAs and Se–As nearest across (its joined cell's furthest atom, of Ga, moved 0.54 Å; less sure, for states deep in a bare slab's gap)"], "bonding": "shortest distance across 2.53 Å (Se–Ga, the film's atom first); contacts within 1.17 times their covalent radii and 0.7 Å of both atoms' shortest: Se–Ga 1.8 per nm² at 2.53 Å", "structure": {"cell_A": [[7.99, 0.0, 0.0], [-3.995, 6.919, 0.0], [0.0, 0.0, 60.48]], "symbols": "Ga Ga Ga As As As As Ga Ga Ga Ga As As As As Ga Ga Ga Ga As As As As Ga Ga Ga Ga As As As As Ga Ga Ga Ga As As As As Ga Ga Ga Ga As As As As Ga Ga Ga Ga As As As As Ga Se In In Se Se In In Se Se In In Se Se In In Se Se In In Se Se In In Se Se In In Se Se In In Se Se In In Se Se In In Se Se In In Se Se In In Se", "substrate_atoms": 56, "positions_from_the_learned_potential_A": [[2.15, 5.67, 7.47], [3.99, 2.48, 7.47], [-2.15, 5.67, 7.47], [-1.75, 3.31, 7.55], [-0.0, 0.29, 7.56], [1.74, 3.31, 7.55], [-0.0, 6.91, 7.62], [0.0, 0.0, 10.04], [-1.99, 3.45, 10.04], [0.0, 6.92, 10.11], [1.99, 3.45, 10.03], [0.0, 4.6, 10.9], [1.99, 1.16, 10.9], [4.0, 4.61, 10.89], [6.0, 1.15, 10.9], [2.0, 1.15, 13.34], [-0.0, 4.61, 13.34], [5.99, 1.15, 13.34], [3.99, 4.61, 13.34], [2.0, 5.77, 14.15], [3.99, 2.31, 14.15], [-2.0, 5.77, 14.15], [-0.0, 2.31, 14.15], [3.99, 2.31, 16.6], [2.0, 5.77, 16.6], [0.0, 2.31, 16.6], [-2.0, 5.77, 16.6], [0.0, 0.0, 17.42], [5.99, 3.46, 17.42], [3.99, 0.0, 17.42], [2.0, 3.46, 17.42], [5.99, 3.46, 19.86], [0.0, 0.0, 19.86], [2.0, 3.46, 19.86], [3.99, 0.0, 19.86], [2.0, 1.15, 20.68], [-0.0, 4.61, 20.68], [5.99, 1.15, 20.68], [3.99, 4.61, 20.68], [-0.0, 4.61, 23.12], [2.0, 1.15, 23.12], [3.99, 4.61, 23.12], [5.99, 1.15, 23.12], [4.0, 2.31, 24.12], [2.01, 5.77, 23.87], [-0.0, 2.3, 23.87], [-2.01, 5.77, 23.87], [2.12, 5.84, 26.28], [4.0, 2.3, 26.78], [-2.12, 5.84, 26.29], [0.0, 2.17, 26.29], [-1.86, 3.54, 27.21], [7.99, 0.0, 27.41], [1.86, 3.54, 27.2], [-0.0, 6.76, 27.2], [0.0, 4.61, 28.48], [0.01, 4.65, 53.01], [0.01, 2.34, 51.73], [0.02, 2.33, 48.93], [0.02, 4.64, 47.65], [0.01, 2.33, 44.5], [0.01, 4.63, 43.22], [0.01, 4.64, 40.43], [0.01, 2.33, 39.14], [0.02, 4.63, 36.0], [0.02, 2.32, 34.73], [0.02, 2.15, 31.94], [0.02, 4.62, 30.94], [6.01, 1.19, 53.01], [2.01, 5.8, 51.73], [2.01, 5.79, 48.93], [6.01, 1.18, 47.65], [2.01, 5.79, 44.5], [6.0, 1.18, 43.22], [6.0, 1.18, 40.43], [2.01, 5.79, 39.14], [6.01, 1.17, 36.0], [2.02, 5.79, 34.73], [2.16, 5.86, 31.94], [6.0, 1.17, 30.55], [4.01, 4.65, 53.01], [4.01, 2.34, 51.73], [4.01, 2.33, 48.93], [4.01, 4.64, 47.65], [4.01, 2.33, 44.5], [4.01, 4.63, 43.22], [4.0, 4.64, 40.43], [4.0, 2.33, 39.14], [4.01, 4.63, 36.0], [4.01, 2.33, 34.7], [4.01, 2.32, 31.89], [4.01, 4.61, 30.55], [2.01, 1.19, 53.01], [-1.99, 5.8, 51.73], [-1.98, 5.79, 48.93], [2.01, 1.18, 47.65], [-1.99, 5.79, 44.5], [2.01, 1.18, 43.22], [2.01, 1.18, 40.43], [-1.99, 5.79, 39.14], [2.01, 1.17, 36.0], [-1.99, 5.79, 34.73], [-2.12, 5.86, 31.95], [2.03, 1.17, 30.56]], "relaxed_positions_A": [[2.15, 5.67, 7.47], [3.99, 2.48, 7.47], [-2.15, 5.67, 7.47], [-1.75, 3.31, 7.55], [-0.0, 0.29, 7.56], [1.74, 3.31, 7.55], [-0.0, 6.91, 7.62], [0.0, 0.0, 10.04], [-1.99, 3.45, 10.04], [0.0, 6.92, 10.11], [1.99, 3.45, 10.03], [0.0, 4.6, 10.9], [1.99, 1.16, 10.9], [4.0, 4.61, 10.89], [6.0, 1.15, 10.9], [2.0, 1.15, 13.34], [0.0, 4.61, 13.34], [5.99, 1.15, 13.34], [3.99, 4.61, 13.34], [2.0, 5.77, 14.15], [3.99, 2.31, 14.15], [-2.0, 5.77, 14.15], [0.0, 2.31, 14.15], [3.99, 2.31, 16.6], [2.0, 5.77, 16.6], [0.0, 2.31, 16.6], [-2.0, 5.77, 16.6], [0.0, 0.0, 17.42], [5.99, 3.46, 17.42], [3.99, 0.0, 17.42], [2.0, 3.46, 17.42], [5.99, 3.46, 19.86], [0.0, 0.0, 19.86], [2.0, 3.46, 19.86], [3.99, 0.0, 19.86], [2.0, 1.15, 20.68], [0.0, 4.61, 20.68], [5.99, 1.15, 20.68], [3.99, 4.61, 20.68], [0.0, 4.61, 23.12], [2.0, 1.15, 23.12], [3.99, 4.61, 23.12], [5.99, 1.15, 23.12], [3.99, 2.31, 24.11], [2.01, 5.77, 23.88], [-0.0, 2.3, 23.88], [-2.01, 5.77, 23.88], [2.13, 5.85, 26.3], [3.98, 2.32, 26.72], [-2.12, 5.84, 26.29], [-0.01, 2.16, 26.3], [-1.88, 3.53, 27.2], [7.99, -0.0, 27.43], [1.85, 3.55, 27.21], [0.0, 6.79, 27.2], [-0.02, 4.63, 28.43], [0.01, 4.64, 53.01], [0.01, 2.34, 51.73], [0.01, 2.33, 48.93], [0.01, 4.63, 47.65], [0.01, 2.32, 44.5], [0.01, 4.63, 43.22], [0.01, 4.63, 40.43], [0.01, 2.33, 39.14], [0.01, 4.63, 36.0], [0.01, 2.31, 34.73], [0.02, 2.16, 31.95], [0.01, 4.63, 30.96], [6.0, 1.18, 53.01], [2.0, 5.8, 51.73], [2.01, 5.79, 48.93], [6.0, 1.17, 47.65], [2.0, 5.78, 44.5], [6.0, 1.17, 43.22], [6.0, 1.17, 40.43], [2.0, 5.79, 39.14], [6.0, 1.17, 36.0], [2.02, 5.79, 34.72], [2.15, 5.86, 31.94], [6.0, 1.17, 30.56], [4.0, 4.64, 53.01], [4.0, 2.34, 51.73], [4.01, 2.33, 48.93], [4.01, 4.63, 47.65], [4.0, 2.32, 44.5], [4.0, 4.63, 43.22], [4.0, 4.63, 40.43], [4.0, 2.33, 39.14], [4.01, 4.63, 36.0], [4.01, 2.32, 34.69], [4.01, 2.32, 31.89], [4.01, 4.62, 30.56], [2.01, 1.18, 53.01], [-1.99, 5.8, 51.73], [-1.99, 5.79, 48.93], [2.01, 1.17, 47.65], [-1.99, 5.78, 44.5], [2.0, 1.17, 43.22], [2.0, 1.17, 40.43], [-1.99, 5.79, 39.14], [2.01, 1.17, 36.0], [-2.0, 5.79, 34.73], [-2.12, 5.86, 31.95], [2.02, 1.17, 30.56]], "largest_force_eV_per_A": 0.036}, "notes_on_the_results": {"warnings": ["The slab of GaAs carries a field, by which its levels are put 0.13 eV higher at the interface than in its middle. The values are less sure for that.", "Alone, the slab of GaAs has states deep in its gap, as a face that isn't fully reconstructed does. Its bare levels, the dipole and the work may therefore be far from a real surface's, and so may the line-up where the crystals hardly bond.", "In r²SCAN's narrower gaps the two crystals' bands overlap, so charge that passes between them may make the offsets too small.", "The joined cell has rearranged, moving an atom of Ga in GaAs by 2.6 Å, and another search could end elsewhere.", "Alone, the slab of GaAs has rearranged, moving an atom of Ga by 2.6 Å. Its bare levels are that slab's, and the work is measured against it."]}, "run_times": ["structure search with the learned potential PET-MAD and D3 (104 atoms): 249 s on 16 vCPUs (AMD EPYC).", "r²SCAN+rVV10 potentials and edges of a bulk crystal in our DFT code, 2 runs (2 to 8 atoms): 8 to 9 s each on 16 vCPUs (Intel Xeon).", "HSE06 band edges of a bulk crystal in our DFT code, 2 runs (2 to 8 atoms): 11 to 14 s each on 16 vCPUs (Intel Xeon).", "r²SCAN+rVV10 relaxation of a slab in our DFT code, 5 runs (48 to 104 atoms): 20 to 160 s each on 16 vCPUs (AMD EPYC).", "r²SCAN+rVV10 single point of a slab in our DFT code, 5 runs (48 to 104 atoms): 41 to 238 s each on 16 vCPUs (AMD EPYC)."]}